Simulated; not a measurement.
{"series": "The slip by 1/3[1 -1 0 0] on (0 0 0 1), in the glide set in wurtzite BeO, by normal strain", "what_changes": "the normal strain", "about": "These values are gathered from the members' own records, and the series may have further members that aren't given here. A pair of members is compared in the methods that have both. The methods disagree on it if two put it in opposite orders, each by more than any stated margin, and it's otherwise too close to tell if one is within that margin. Signs are counted likewise. A percentage is null where the mean size is within the margin. Agreement between methods doesn't show that they're right.", "quantities": [{"quantity": "the highest energy on the straight path, in mJ/m²", "methods_and_checks": [{"for": ["−3% of normal strain", "+3% of normal strain"], "about": "r²SCAN relaxed a member in the DFT code, with plane waves and PAW, and any other functional is a single point on that structure, scaled to its own volume but for HSE06 and TASK. The strain lies along the normal, with the plane's lattice held. Every functional's energy is at r²SCAN's constant normal stress, and counts the work done against that, which is most of the strain's effect, so their agreement on it says little. The energy of slip hasn't been checked against measurements. The effect of strain or of carriers hasn't been checked against measurements."}, {"for": ["none"], "about": "r²SCAN relaxed a member in the DFT code, with plane waves and PAW, and any other functional is a single point on that structure, scaled to its own volume but for HSE06 and TASK. The energy of slip hasn't been checked against measurements."}], "members": [{"member": "−3% of normal strain", "r2SCAN": 1917.0, "HSE06": 1913.0, "PBEsol": 1916.0, "LDA": 2065.0}, {"member": "none", "r2SCAN": 1735.0, "HSE06": 1725.0, "PBEsol": 1718.0, "LDA": 1863.0}, {"member": "+3% of normal strain", "r2SCAN": 1608.0, "HSE06": 1593.0, "PBEsol": 1577.0, "LDA": 1714.0}], "agreement": {"margin": 5.0, "all methods": {"on_each_member's_sign": {"agree": 3, "disagree": 0}, "on_each_pair's_order": {"agree": 3, "disagree": 0}}, "HSE06 against r2SCAN": {"on_each_member's_sign": {"agree": 3, "disagree": 0}, "on_each_pair's_order": {"agree": 3, "disagree": 0}, "mean_difference": -9.67, "mean_absolute_difference_as_percent_of_the_mean_size": 0.6, "mean_absolute_difference_in_changes_between_members_as_percent_of_their_mean_size": 3.6}, "PBEsol against r2SCAN": {"on_each_member's_sign": {"agree": 3, "disagree": 0}, "on_each_pair's_order": {"agree": 3, "disagree": 0}, "mean_difference": -16.3, "mean_absolute_difference_as_percent_of_the_mean_size": 0.9, "mean_absolute_difference_in_changes_between_members_as_percent_of_their_mean_size": 9.7}, "LDA against r2SCAN": {"on_each_member's_sign": {"agree": 3, "disagree": 0}, "on_each_pair's_order": {"agree": 3, "disagree": 0}, "mean_difference": 127.0, "mean_absolute_difference_as_percent_of_the_mean_size": 7.3, "mean_absolute_difference_in_changes_between_members_as_percent_of_their_mean_size": 13.6}}}]}